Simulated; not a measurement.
{"formula": "Ba3CaRhO6", "space_group": "R-3c", "property": "Bader charges", "method": {"name": "r²SCAN, with Bader's analysis of the density", "program": "our DFT code", "known_error": "In our tests on over 100 crystals, our DFT code's and VASP's mean charges of an element differed by 0.01 e in the median, and by about 0.3 e at most, in perchlorates, where our DFT code's match a calculation with all the electrons."}, "notes": ["A Bader charge is not an oxidation state: in a salt it's usually smaller, and in an alloy it also counts how the atoms share the space.", "Our own script averages the atoms' charges, and gives any maximum of the density on a bond between two like atoms of a non-metal or metalloid to those atoms.", "The remaining notes are on the crystal's structure and ground state.", "r²SCAN can choose the wrong magnetic order, or give one to a crystal that really has none."], "caution": "The crystal's structure or ground state is in some doubt; see the notes after the results.", "values": {"mean_charges_e": {"Ba": 1.53, "Ca": 1.52, "Rh": 1.48, "O": -1.27}, "mean_basin_volumes_Å3": {"Ba": 23.2, "Ca": 12.1, "Rh": 10.9, "O": 14.1}}, "structure": {"cell": {"a": 10.241, "c": 11.7}, "sites": [["Ba", "18e", 0.3634, 0, 0.25], ["Ca", "6a", 0, 0, 0.25], ["Rh", "6b", 0, 0, 0], ["O", "36f", 0.0186, 0.168, 0.3943]], "relaxed_in": "r²SCAN", "starting_structure": "a guess, made by putting other elements into another crystal's structure, and relaxing or resizing it with learned potentials"}, "ground_state": {"method": "r²SCAN", "program": "our DFT code", "energy_above_hull_meV_per_atom": 0, "magnetic_order": "ferromagnetic", "kind_of_order_is_decided_in_this_method": false}, "notes_on_the_results": {"notes": ["The remaining notes are on the crystal's structure and ground state.", "The magnetic order is undecided, since the lowest states are too close to rank with confidence.", "A distortion to a lower symmetry strains the crystal by up to 0.7% and shifts atoms by up to 0.04 Å, which is averaged out in the structure that is given.", "Without a U, the gap in r²SCAN of a compound with moments on an open d shell can be several times too narrow.", "The ground state leaves out spin–orbit coupling, which is strong on Rh, and can change or remove the moments, and with them the order and any gap."]}, "run_times": {"this_property": ["Our DFT code, r²SCAN single point with Bader charges (22 atoms, 120 k-points, spin-polarised): 47 s on 16 vCPUs (AMD EPYC)."]}}